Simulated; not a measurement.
{"formula": "La5Mn2B6", "space_group": "R-3m", "property": "plasma frequency and Fermi velocity", "method": {"name": "r²SCAN", "program": "The DFT code and BoltzTraP2 26.3.1", "known_error": "In our tests on 28 metals, its plasma frequencies missed the measured ones by 13% in the median and were mostly too high, most of all in the magnets Fe and FeSn, at 1.7 and 2.6 times the measured."}, "notes": ["BoltzTraP2 interpolated the bands from 3114 irreducible k-points. The sums over the Fermi surface are at 300 K, without spin–orbit coupling. The plasma frequency is Drude's, unscreened. All electrons are taken to have one mean free path λ, which isn't calculated. Correlations that make electrons heavier are left out.", "These are the figures of the magnetic order that is given, and can change much with that order.", "The remaining notes are on the crystal's structure and ground state.", "r²SCAN can give a metal moments that are too large, or that the real one lacks, and can choose the wrong order."], "structure": {"cell": {"a": 5.499, "c": 26.571}, "sites": [["La", "3a", 0, 0, 0], ["La", "6c", 0, 0, 0.2483], ["La", "6c", 0, 0, 0.4199], ["Mn", "6c", 0, 0, 0.1201], ["B", "18g", 0.3329, 0, 0.5]], "relaxed_in": "r²SCAN", "starting_structure": "a guess, made by putting other elements into a structure that a learned potential had relaxed, and scaling its cell"}, "values": {"plasma_frequency_eV": 1.7, "rms_fermi_velocity_1e5_m_per_s": 1.82, "resistivity_times_mean_free_path_1e-16_ohm_m2": 33.7, "lowest_plasma_frequency_eV": 1.46, "highest_plasma_frequency_eV": 1.81, "resistivity_times_mean_free_path_along_best_axis_1e-16_ohm_m2": 31.0, "resistivity_times_mean_free_path_along_worst_axis_1e-16_ohm_m2": 40.9}, "ground_state": {"method": "r²SCAN", "program": "dft", "energy_above_hull_meV_per_atom": 16, "magnetic_order": "antiferromagnetic"}, "notes_on_the_results": {"notes": ["The plasma frequency is 1.81 eV in the ab plane and 1.46 along c, with a root mean square of 1.70. On their own k-mesh, these sums have 0.59 states per eV and atom at the Fermi level.", "The resistivity times λ is 31.0 × 10⁻¹⁶ Ω m² in the ab plane and 40.9 along c, with a harmonic mean of 33.7."]}, "run_times": {"this_property": ["r²SCAN single point with band energies, 18 runs (26 atoms, 256 k-points, spin-polarised): from 46 s (bands at 24 k-points) to 5.5 min (bands at 519 k-points) on 16 vCPUs (AMD EPYC), summing to 59 min.", "BoltzTraP2, band interpolation and Boltzmann transport, 6 runs (26 atoms): from 3 s (20 bands, 24 irreducible k-points) to 73 s (22 bands, 3,114 irreducible k-points) on 4 vCPUs (Intel Xeon), summing to 1.7 min.", "Together these used 16 vCPU-hours."]}}